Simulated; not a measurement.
{"formula": "BaIr2Ge2", "space_group": "P2_1/c", "property": "orbital make-up of the electronic states", "method": {"name": "r²SCAN, with Löwdin's projections of the states", "program": "our DFT code", "known_error": "In our tests on 61 crystals, our DFT code and VASP agreed within 0.05 eV on a centre and 1 point on a share nine times in ten, but another choice of orbitals often changes a share by 10 to 60% of itself, and typically moves a centre by 0.1 eV, or by 0.3 for an early metal's d and 0.7 for a metal's p."}, "notes": ["Our DFT code projects the states on free atoms' orbitals, made orthogonal by Löwdin's method, and our own script averages over energy, so counts and shares are approximate.", "A shell's centre is the mean energy of the middle 80% of its filled states, over all its element's atoms, and its marks are the means around their 10% and 90% points. Its count includes its share of the bonds, so a formally empty shell has one too.", "Energies are from the Fermi level, and states are counted down to −12 eV, or −17 for Ba 5p, Ge 4s and Ge 4p. A shell may have gaps between its marks, so its centre is a mean and needn't be a level. Weight in a distant band can pull a mark far out, and the centre too.", "Densities of states are of both spins, and are converged to about 5%, except beside narrow peaks and in dips. Those at the Fermi level are averaged over about 0.1 eV, so beside a steep edge they take in its tail.", "The rest of the states lies in shells that aren't named, such as most elements' outer s, or in no orbital, as between the atoms. Most metals' empty p shells aren't projected on, so their neighbours' counts and shares take in part of that weight.", "The empty d shell of Ba is projected on for the shares, and not for the counts.", "The d shell of Ba is wide enough to take in part of the neighbours' states, so its weight at the Fermi level can be too high.", "These states are calculated without spin–orbit coupling, which would split Ba 5p and Ir 5d."], "structure": {"cell": {"a": 8.206, "b": 6.735, "c": 7.96, "beta": 93.74}, "sites": [["Ba", "4e", 0.232, 0.1177, -0.0029], ["Ir", "4e", 0.1441, 0.6643, 0.168], ["Ir", "4e", 0.3751, 0.6035, 0.89], ["Ge", "4e", 0.0728, 0.5829, 0.8656], ["Ge", "4e", 0.4419, 0.6498, 0.1906]], "relaxed_in": "r²SCAN", "starting_structure": "a guess, made by putting other elements into another crystal's structure, and relaxing or resizing it with learned potentials"}, "values": {"filled_shells": {"Ba 5p": {"electrons_per_atom": 6.0, "centre_eV": -13.63, "lower_mark_eV": -13.9, "upper_mark_eV": -12.9}, "Ir 5d": {"electrons_per_atom": 8.2, "centre_eV": -2.94, "lower_mark_eV": -5.3, "upper_mark_eV": -1.3}, "Ge 4s": {"electrons_per_atom": 1.5, "centre_eV": -9.32, "lower_mark_eV": -10.8, "upper_mark_eV": -4.3}, "Ge 4p": {"electrons_per_atom": 3.0, "centre_eV": -3.71, "lower_mark_eV": -6.6, "upper_mark_eV": -1.0}}, "states_at_the_fermi_level_per_eV_per_atom": 0.34, "mean_states_per_eV_per_atom_in_ranges_from_the_fermi_level": {"−1.5 to 0 eV": 0.46, "−0.3 to 0 eV": 0.35, "0 to 0.3 eV": 0.28, "0 to 1.5 eV": 0.4}, "shares_at_the_fermi_level_percent": {"Ir 5d": 41, "Ge 4p": 26, "Ba 5d": 18, "Ge 4s": 4, "the rest": 11}, "states_at_the_fermi_level_per_eV_per_atom_of_its_element": {"Ba 5d": 0.31, "Ir 5d": 0.34, "Ge 4s": 0.033, "Ge 4p": 0.22}}, "ground_state": {"method": "r²SCAN", "program": "our DFT code", "energy_above_hull_meV_per_atom": 0, "magnetic_order": "none"}, "notes_on_the_results": {"notes": ["Within 1.5 eV of the Fermi level the density of states, per eV and atom and averaged over about 0.1 eV, is highest (0.79) at −1.00 eV. Within 1.5 eV of the Fermi level it is lowest (0.24) at −0.50 eV."]}, "run_times": {"this_property": ["Our DFT code, r²SCAN single point with density of states, 2 runs (20 atoms, 150 k-points, 720-point k-mesh for the density of states): 3.5 to 4.3 min each on 16 vCPUs (Intel Xeon).", "Of these, the runs added for the analysis of the shells (methods run: r²SCAN) used 69 vCPU-minutes.", "Of these, the runs added for the analysis of the Fermi level (methods run: r²SCAN) used 55 vCPU-minutes.", "A calculation may also rest on runs that weren't added for it."]}}